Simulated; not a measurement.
{"material": "Aem2 Ta₃S₂(010) on R-3m Sr₃V₂O₈(01-12)", "family": "metals on semiconductors and insulators", "design": {"substrate": "Sr3V2O8", "film": "Ta3S2", "fit": 1}, "method": "One abrupt interface between two stoichiometric slabs in vacuum, at 0 K, with the film strained to the substrate. Indices are on the axes of each space group's standard setting. Each crystal was relaxed beforehand in r²SCAN+rVV10 in VASP. The learned potential PET-MAD ranked its faces and endings, and with D3 chose the arrangement, and but for magnetic metals and some other magnets set the film's thinning and inner displacements and each slab's far face, which DFT holds as they are. r²SCAN+rVV10 in our DFT code (PAW, 480 eV, dipole correction) relaxed up to 6 Å on each side of the interface, and the same atoms of each slab alone, for up to three pairs of endings. The values are those of the pair with the highest work of separation less the cost of its two cuts, which is the potential's less what the bare slabs gain in DFT. Band edges are those of the unstrained bulk crystals in HSE06, plus any spin–orbit shift from r²SCAN in VASP, lined up by the atoms' potentials in each slab's middle, and followed to the interface along any field there.", "check_against_measurements": {"summary": "The barriers were compared with published measurements on 249 pairs, whatever face was measured and with a pair's two barriers related by its measured gap, and were 0.45 eV off for electrons and 0.53 for holes (root mean square), with the largest misses on wide gaps. Their differences between two substrates under one metal beat predicting none, though for electrons only narrowly without the gaps of over 5 eV, but those between two metals on one substrate didn't: they were 0.44 eV off against 0.38, though 70% of those measured at 0.2 eV or more had the right sign. The works were compared with those of 62 pairs, mostly from liquid drops on ceramics or glass and then raised by 28% (the median by which the solid metals' calculated surface energies exceed their liquids' measured surface tensions), and were 0.76 J/m² too high on average, most of all on nitrides, SiC and diamond, and their differences were worse than predicting none (1.04 against 0.54 J/m²). The dipole is unchecked. Where two metals' barriers were calculated to differ by 0.65 eV or more, the measured difference was typically a third of that, so a ranking of metals is the calculation's, and may not hold in real contacts. The 25 electron barriers that were calculated at 0.6 eV or less, with 1.5 eV or more for holes, were 0.5 eV too low on average. About a fifth of the library was added after this comparison: most of its magnets, ordered alloys and semimetals, every crystal of over 24 atoms, and those with Pr, Nd or a noble gas. Eleven electron barriers with those metals, seven of them Cr's, were then 0.77 eV off, or 0.43 without Cr on BN, which was 2.2 eV too low. Three more were stopped unfinished.", "properties": {"electron barrier": {"bar": "missed, with an error in a change of substrate of 0.63 eV, against a bar of 0.40 and 1.31 for predicting no change", "least_change_taken_as_resolved": "0.65 eV"}, "hole barrier": {"bar": "missed, with an error in a change of substrate of 0.80 eV, against a bar of 0.40 and 1.71 for predicting no change", "least_change_taken_as_resolved": "0.8 eV"}}, "failed": {"a barrier's change between two metals on one substrate": "an error of 0.44 eV, against a bar of 0.40 and 0.38 for predicting no change", "work of separation": "an error in a change of 1.04 J/m², against a bar of 0.45 and 0.54 for predicting no change"}}, "known_limit": "Against measurements of liquid metals on crystals with a gap, this method's works of separation did worse than predicting no change. They are those of ideal, clean faces, and can be many times the measured ones, above all on diamond, SiC and nitrides. Our DFT code often warns that a k-mesh, which is shifted off Γ, lacks the crystal's symmetry. For 107 bulk crystals with that warning, the HSE06 gaps were within 0.1 eV of VASP's. Its effect on the slabs is untested.", "warnings": ["Nothing tests how far the two crystals would react in time, or whether this interface could be grown. Other faces, endings or oxygen contents can give very different values."], "substrate": {"formula": "Sr3V2O8", "space_group": "R-3m", "lattice_lengths_A": [5.579, 5.579, 20.135], "face": "(01-12)", "cells_in_the_ending": 1, "outer_planes_before_relaxing": "SrO, O at 0.5 Å, V at 1.2 Å, SrO₂ at 1.9 Å", "on_the_relaxed_bare_face": "each element's outermost atom lies at a depth of 0.0 Å for O, 0.6 Å for Sr and 1.2 Å for V", "hse06_gap_eV": 5.23, "r2scan_rvv10_gap_without_spin_orbit_coupling_eV": 4.06, "spin_orbit_coupling_included": true, "bare_ionisation_energy_eV": 7.2, "bare_electron_affinity_eV": 1.97}, "film": {"formula": "Ta3S2", "space_group": "Aem2", "lattice_lengths_A": [7.476, 17.226, 5.619], "face": "(010)", "cells_in_the_ending": 1, "outer_planes_before_relaxing": "S₂, Ta₂S₂ at 1.2 Å, Ta₂ at 2.2 Å", "on_the_relaxed_bare_face": "each element's outermost atom lies at a depth of 0.0 Å for S and 1.3 Å for Ta", "note": "The lattice lengths are the unstrained crystal's, and the bare levels the strained film's.", "bare_work_function_eV": 4.93}, "fit": "1 cell of Ta₃S₂(010) on 1 of Sr₃V₂O₈(01-12), with [001] along [2-1-10], in 41.5 Å² and 105 atoms; the film is strained by −0.4% and −0.7% in the plane and +0.9% along its normal", "values": {"electron_barrier_eV": 1.68, "hole_barrier_eV": 3.56, "work_of_separation_J_per_m2": 0.66, "shortest_distance_across_A": 2.19, "interface_dipole_eV": 1.29}, "standard_errors": {}, "definitions": {"electron_barrier_eV": "The substrate's conduction edge less the Fermi level.", "hole_barrier_eV": "The Fermi level less the substrate's valence edge.", "work_of_separation_J_per_m2": "The energy to part the interface into two relaxed slabs, with the film still strained.", "shortest_distance_across_A": "The shortest distance between an atom of the substrate and one of the film.", "interface_dipole_eV": "How far joining raises the film's levels against the substrate's, from where a common vacuum level puts them."}, "search": ["the learned potential PET-MAD, with D3's dispersion, relaxed 32 placings, and has a work of separation of 0.81 J/m² for this one", "Sr₃V₂O₈ ends, before relaxing and in one cell of its face, in SrO, O at 0.5 Å, V at 1.2 Å, SrO₂ at 1.9 Å", "Ta₃S₂ ends, before relaxing and in one cell of its face, in S₂, Ta₂S₂ at 1.2 Å, Ta₂ at 2.2 Å"], "other_endings": [], "bonding": "shortest distance across 2.19 Å (Ta–O, the film's atom first); contacts within 1.17 times their covalent radii and 0.7 Å of both atoms' shortest: Ta–O 2.4 per nm² at 2.19 Å, S–Sr 9.6 per nm² at 3.05–3.43 Å", "structure": {"cell_A": [[5.579, 0.0, 0.0], [0.0, 7.445, 0.0], [0.0, 0.0, 51.84]], "symbols": "O Sr O V O O Sr O O V O Sr O O Sr O V O O Sr O O V O Sr O O Sr O V O O Sr O O V O Sr O O Sr O V O O Sr O O V O Sr O O Sr O V O O Sr O O V O Sr O S S Ta Ta S S Ta Ta Ta Ta Ta Ta Ta Ta S S Ta Ta S S S S Ta Ta S S Ta Ta Ta Ta Ta Ta Ta Ta S S Ta Ta S S", "substrate_atoms": 65, "positions_from_the_learned_potential_A": [[2.36, 3.59, 6.56], [0.08, 2.87, 7.21], [2.17, 6.24, 7.33], [2.67, 4.71, 7.78], [4.3, 1.29, 8.6], [1.39, 1.45, 8.72], [0.25, 6.61, 8.91], [1.56, 4.33, 9.08], [4.34, 4.61, 8.33], [2.87, 1.16, 9.53], [2.74, 7.09, 10.31], [0.03, 2.87, 10.56], [2.99, 2.36, 10.76], [5.51, 5.38, 11.1], [2.8, 4.88, 11.34], [0.04, 0.68, 11.57], [5.58, 6.6, 12.3], [1.4, 3.37, 12.96], [4.18, 3.37, 12.96], [2.79, 1.17, 13.12], [4.18, 6.42, 13.28], [1.4, 6.42, 13.28], [5.58, 3.19, 13.94], [5.58, 1.66, 14.67], [2.79, 4.95, 14.88], [5.58, 4.41, 15.14], [2.79, 0.02, 15.45], [5.58, 6.93, 15.71], [2.79, 2.78, 15.92], [2.79, 1.25, 16.65], [4.18, 5.46, 17.31], [1.39, 5.46, 17.31], [5.58, 3.26, 17.47], [1.39, 1.07, 17.63], [4.18, 1.07, 17.63], [2.79, 5.28, 18.29], [2.79, 3.75, 19.03], [0.0, 7.04, 19.23], [2.79, 6.5, 19.49], [0.0, 2.11, 19.81], [2.79, 1.58, 20.07], [5.58, 4.87, 20.27], [5.58, 3.34, 21.01], [1.4, 0.1, 21.67], [4.18, 0.1, 21.67], [2.79, 5.35, 21.83], [4.18, 3.16, 21.99], [1.4, 3.16, 21.99], [5.58, 7.37, 22.65], [5.57, 5.85, 23.39], [2.8, 1.67, 23.62], [5.55, 1.15, 23.85], [2.9, 4.21, 24.18], [5.57, 3.67, 24.35], [2.62, 6.96, 24.74], [2.78, 5.4, 25.41], [4.16, 1.89, 26.21], [1.39, 2.23, 26.0], [0.17, 7.37, 26.05], [1.31, 5.12, 26.22], [4.23, 5.33, 26.33], [2.69, 2.02, 27.11], [2.13, 0.78, 28.23], [5.46, 3.69, 27.71], [2.87, 3.39, 28.01], [1.7, 0.78, 45.28], [4.49, 5.9, 45.28], [5.27, 0.35, 43.96], [2.48, 6.33, 43.96], [4.59, 2.66, 43.98], [1.79, 4.02, 43.98], [2.47, 1.72, 43.05], [5.26, 4.96, 43.05], [1.05, 7.1, 41.57], [3.83, 7.03, 41.57], [5.18, 2.2, 41.62], [2.39, 4.48, 41.62], [5.31, 4.97, 40.16], [2.51, 1.72, 40.17], [1.81, 4.0, 39.29], [4.6, 2.68, 39.29], [2.48, 6.32, 39.15], [5.27, 0.36, 39.14], [4.57, 5.75, 37.97], [1.78, 0.93, 37.97], [4.57, 0.93, 36.56], [1.78, 5.75, 36.56], [2.48, 0.36, 35.39], [5.27, 6.32, 35.39], [1.81, 2.69, 35.24], [4.6, 4.0, 35.24], [5.3, 1.72, 34.37], [2.52, 4.97, 34.36], [3.84, 7.12, 32.92], [1.07, 7.05, 32.93], [2.4, 2.18, 32.91], [5.22, 4.49, 32.94], [2.49, 4.97, 31.51], [5.3, 1.72, 31.51], [4.57, 3.99, 30.59], [1.82, 2.67, 30.61], [5.31, 6.3, 30.61], [2.54, 0.36, 30.28], [1.69, 5.72, 29.31], [4.77, 0.79, 29.26]], "relaxed_positions_A": [[2.36, 3.59, 6.56], [0.08, 2.87, 7.21], [2.17, 6.24, 7.33], [2.67, 4.71, 7.78], [4.3, 1.29, 8.6], [1.39, 1.45, 8.72], [0.25, 6.61, 8.91], [1.56, 4.33, 9.08], [4.34, 4.61, 8.33], [2.87, 1.16, 9.53], [2.74, 7.09, 10.31], [0.03, 2.87, 10.56], [2.99, 2.36, 10.76], [5.51, 5.38, 11.1], [2.8, 4.88, 11.34], [0.04, 0.68, 11.57], [5.58, 6.6, 12.3], [1.4, 3.37, 12.96], [4.18, 3.37, 12.96], [2.79, 1.17, 13.12], [4.18, 6.42, 13.28], [1.4, 6.42, 13.28], [5.58, 3.19, 13.94], [5.58, 1.66, 14.67], [2.79, 4.95, 14.88], [5.58, 4.41, 15.14], [2.79, 0.02, 15.45], [5.58, 6.93, 15.71], [2.79, 2.78, 15.92], [2.79, 1.25, 16.65], [4.18, 5.46, 17.31], [1.39, 5.46, 17.31], [5.58, 3.26, 17.47], [1.39, 1.07, 17.63], [4.18, 1.07, 17.63], [2.79, 5.28, 18.29], [2.79, 3.75, 19.03], [0.0, 7.04, 19.23], [2.79, 6.5, 19.49], [0.0, 2.11, 19.81], [2.79, 1.58, 20.07], [5.58, 4.87, 20.27], [5.58, 3.34, 21.01], [1.4, 0.1, 21.67], [4.18, 0.1, 21.67], [2.79, 5.35, 21.83], [4.18, 3.16, 21.99], [1.4, 3.16, 21.99], [5.58, 7.37, 22.65], [5.57, 5.85, 23.37], [2.8, 1.67, 23.65], [5.55, 1.15, 23.85], [2.93, 4.21, 24.18], [5.56, 3.67, 24.37], [2.62, 6.95, 24.72], [2.8, 5.4, 25.41], [4.16, 1.88, 26.19], [1.39, 2.25, 25.97], [0.19, 7.38, 26.08], [1.32, 5.12, 26.21], [4.24, 5.33, 26.33], [2.69, 2.03, 27.1], [2.07, 0.84, 28.22], [5.49, 3.66, 27.73], [2.9, 3.41, 27.98], [1.66, 0.79, 45.29], [4.45, 5.9, 45.29], [5.23, 0.36, 43.97], [2.44, 6.34, 43.97], [4.55, 2.67, 43.99], [1.76, 4.02, 43.99], [2.43, 1.73, 43.06], [5.22, 4.97, 43.05], [1.01, 7.11, 41.58], [3.8, 7.03, 41.58], [5.14, 2.2, 41.63], [2.35, 4.49, 41.62], [5.27, 4.97, 40.17], [2.48, 1.72, 40.18], [1.77, 4.0, 39.3], [4.56, 2.69, 39.3], [2.44, 6.33, 39.15], [5.24, 0.37, 39.15], [4.53, 5.76, 37.98], [1.75, 0.94, 37.98], [4.53, 0.94, 36.57], [1.74, 5.76, 36.56], [2.45, 0.37, 35.39], [5.23, 6.33, 35.39], [1.77, 2.69, 35.25], [4.56, 4.0, 35.25], [5.27, 1.72, 34.37], [2.48, 4.97, 34.37], [3.84, 7.12, 32.93], [1.07, 7.05, 32.94], [2.37, 2.18, 32.93], [5.17, 4.51, 32.94], [2.45, 4.98, 31.49], [5.26, 1.7, 31.49], [4.53, 3.98, 30.6], [1.77, 2.69, 30.62], [5.25, 6.29, 30.59], [2.49, 0.39, 30.32], [1.66, 5.76, 29.29], [4.7, 0.77, 29.23]], "largest_force_eV_per_A": 0.022}, "run_times": ["structure search with the learned potential PET-MAD and D3 (105 atoms): 294 s on 16 vCPUs (AMD EPYC).", "r²SCAN+rVV10 potentials and edges of a bulk crystal in our DFT code (13 atoms): 11 s on 16 vCPUs (AMD EPYC).", "HSE06 band edges of a bulk crystal in our DFT code (13 atoms): 22 s on 16 vCPUs (AMD EPYC).", "r²SCAN+rVV10 relaxation of a slab in our DFT code, 3 runs (40 to 105 atoms): 47 to 300 s each on 16 vCPUs (AMD EPYC).", "r²SCAN+rVV10 single point of a slab in our DFT code, 3 runs (40 to 105 atoms): 25 to 167 s each on 16 vCPUs (AMD EPYC)."]}